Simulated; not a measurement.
{"formula": "YBO2Te", "space_group": "Cmc2_1", "property": "Bader charges", "method": {"name": "r²SCAN, with Bader's analysis of the density", "program": "our DFT code", "known_error": "In our tests on over 100 crystals, our DFT code's and VASP's mean charges of an element differed by 0.01 e in the median, and by about 0.3 e at most, in perchlorates, where our DFT code's match a calculation with all the electrons."}, "notes": ["Sites are numbered by element in the order of the structure's list, and are given only where an element's atoms differ by 0.05 e or more.", "A Bader charge is not an oxidation state: in a salt it's usually smaller, and in an alloy it also counts how the atoms share the space.", "Our own script averages the atoms' charges, and gives any maximum of the density on a bond between two like atoms of a non-metal or metalloid to those atoms.", "The values leave out spin–orbit coupling.", "The remaining notes are on the crystal's structure and ground state.", "The gap in r²SCAN is typically 20 to 30% too narrow, by our tests."], "values": {"mean_charges_e": {"Y": 2.08, "B": 2.43, "O": -1.61, "Te": -1.28}, "charges_of_unlike_sites_e": {"O1": -1.65, "O2": -1.58}, "mean_basin_volumes_Å3": {"Y": 14.8, "B": 1.7, "O": 16.5, "Te": 49.4}}, "structure": {"cell": {"a": 6.101, "b": 16.483, "c": 4.229}, "sites": [["Y", "4a", 0, 0.1783, 0], ["B", "4a", 0, 0.0403, 0.4151], ["O", "4a", 0, 0.0308, 0.0871], ["O", "4a", 0, 0.1164, 0.5153], ["Te", "4a", 0, 0.3227, 0.5057]], "relaxed_in": "r²SCAN", "starting_structure": "a guess, made by putting other elements into another crystal's structure, and relaxing or resizing it with learned potentials"}, "ground_state": {"method": "r²SCAN", "program": "our DFT code", "energy_above_hull_meV_per_atom": 0, "magnetic_order": "none"}, "notes_on_the_results": {"notes": ["The basins leave out 7% of the cell, where the density is under 0.001 electrons per bohr³."]}, "run_times": {"this_property": ["Our DFT code, r²SCAN single point with Bader charges (10 atoms, 192 k-points): 24 s on 4 vCPUs (AMD EPYC)."]}}